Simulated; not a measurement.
{"formula": "Ba5TaN5", "space_group": "Pbcm", "property": "Bader charges", "method": {"name": "r²SCAN, with Bader's analysis of the density", "program": "our DFT code", "known_error": "In our tests on over 100 crystals, our DFT code's and VASP's mean charges of an element differed by 0.01 e in the median, and by about 0.3 e at most, in perchlorates, where our DFT code's match a calculation with all the electrons."}, "notes": ["Sites are numbered by element in the order of the structure's list, and are given only where an element's atoms differ by 0.05 e or more.", "A Bader charge is not an oxidation state: in a salt it's usually smaller, and in an alloy it also counts how the atoms share the space.", "Our own script averages the atoms' charges, and gives any maximum of the density on a bond between two like atoms of a non-metal or metalloid to those atoms.", "The values leave out spin–orbit coupling.", "The remaining notes are on the crystal's structure and ground state.", "The gap in r²SCAN is typically 20 to 30% too narrow, by our tests."], "values": {"mean_charges_e": {"Ba": 1.33, "Ta": 2.28, "N": -1.78}, "charges_of_unlike_sites_e": {"Ba1": 1.27, "Ba2": 1.36, "Ba3": 1.3, "Ba4": 1.35, "N1": -1.79, "N2": -1.85, "N3": -1.73, "N4": -1.77}, "mean_basin_volumes_Å3": {"Ba": 26.6, "Ta": 13.1, "N": 19.7}}, "structure": {"cell": {"a": 6.751, "b": 18.859, "c": 7.675}, "sites": [["Ba", "4c", 0.0369, 0.25, 0], ["Ba", "4d", 0.1923, 0.0787, 0.25], ["Ba", "4d", 0.5073, 0.7338, 0.25], ["Ba", "8e", 0.2777, 0.5731, 0.0078], ["Ta", "4d", 0.2844, 0.4089, 0.25], ["N", "4d", 0.0217, 0.4549, 0.25], ["N", "4d", 0.1578, 0.6826, 0.25], ["N", "4d", 0.4803, 0.4849, 0.25], ["N", "8e", 0.3454, 0.149, 0.5423]], "relaxed_in": "r²SCAN", "starting_structure": "a guess, made by putting other elements into a known structure and scaling its cell"}, "ground_state": {"method": "r²SCAN", "program": "our DFT code", "energy_above_hull_meV_per_atom": 0, "magnetic_order": "none"}, "run_times": {"this_property": ["Our DFT code, r²SCAN single point with Bader charges (44 atoms, 40 k-points): 34 s on 16 vCPUs (AMD EPYC)."]}}